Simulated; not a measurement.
{"formula": "SbP5O14", "space_group": "Pnma", "property": "Bader charges", "method": {"name": "r²SCAN, with Bader's analysis of the density", "program": "our DFT code", "known_error": "In our tests on over 100 crystals, our DFT code's and VASP's mean charges of an element differed by 0.01 e in the median, and by about 0.3 e at most, in perchlorates, where our DFT code's match a calculation with all the electrons."}, "notes": ["Sites are numbered by element in the order of the structure's list, and are given only where an element's atoms differ by 0.05 e or more.", "A Bader charge is not an oxidation state: in a salt it's usually smaller, and in an alloy it also counts how the atoms share the space.", "Our own script averages the atoms' charges, and gives any maximum of the density on a bond between two like atoms of a non-metal or metalloid to those atoms.", "The values leave out spin–orbit coupling.", "The remaining notes are on the crystal's structure and ground state.", "The gap in r²SCAN is typically 20 to 30% too narrow, by our tests.", "With spin–orbit coupling a gap in r²SCAN is usually too narrow, so it needn't be nearer the real one than the gap without."], "caution": "The crystal's structure or ground state is in some doubt; see the notes after the results.", "structure": {"cell": {"a": 8.739, "b": 12.884, "c": 9.117}, "sites": [["Sb", "4c", 0.0207, 0.25, 0.083], ["P", "4c", 0.435, 0.25, 0.0056], ["P", "8d", 0.0029, 0.582, 0.2999], ["P", "8d", 0.248, 0.5652, 0.7721], ["O", "4c", 0.2768, 0.25, 0.9492], ["O", "4c", 0.4707, 0.25, 0.165], ["O", "8d", 0.0059, 0.6305, 0.156], ["O", "8d", 0.0296, 0.1536, 0.5641], ["O", "8d", 0.1248, 0.5026, 0.6755], ["O", "8d", 0.1511, 0.1161, 0.1617], ["O", "8d", 0.1559, 0.526, 0.3491], ["O", "8d", 0.1737, 0.6259, 0.8893]], "relaxed_in": "r²SCAN", "starting_structure": "a guess, made by putting other elements into another crystal's structure, and relaxing or resizing it with learned potentials"}, "values": {"mean_charges_e": {"Sb": 2.32, "P": 3.87, "O": -1.55}, "charges_of_unlike_sites_e": {"O1": -1.52, "O2": -1.54, "O3": -1.51, "O4": -1.59, "O5": -1.6, "O6": -1.52, "O7": -1.59, "O8": -1.51}, "mean_basin_volumes_Å3": {"Sb": 15.0, "P": 2.9, "O": 15.9}}, "ground_state": {"method": "r²SCAN", "program": "our DFT code", "energy_above_hull_meV_per_atom": 0, "magnetic_order": "none"}, "notes_on_the_results": {"notes": ["The remaining notes are on the crystal's structure and ground state.", "The ground state's band edges weren't searched for again with spin–orbit coupling, so its gap with that may be too wide."]}, "run_times": {"this_property": ["Our DFT code, r²SCAN single point with Bader charges (80 atoms, 36 k-points): 53 s on 16 vCPUs (AMD EPYC)."]}}